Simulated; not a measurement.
{"property": "local vibrational modes of a defect", "host": "α-Al₂O₃", "formula": "Al2O3", "defect": "C on a site of Al paired with Zn on a site of Al", "symbol": "C_Al–Zn_Al", "charge": "+2", "space_group_of_the_host": "R-3c", "series": ["Local modes of C on a site of Al paired with another defect, in α-Al₂O₃", "Local modes of C_Al–Zn_Al in α-Al₂O₃, by charge", "Local modes of C_Al–Zn_Al(+2) across hosts"], "method": "Every value is calculated by DFT, and not measured, in the plane-wave PAW program VASP 6.6.1, and is in the meta-GGA r²SCAN unless it's under another method's name. The cell has 80 sites, on the lattice of r²SCAN in our DFT code, with one mean-value k-point, a cutoff of 500 eV and the PAW files Al, C_GW_new, O_GW_new and Zn_GW. Its charge has a uniform background, and its forces no correction for that. Each run began with a rough one in PBEsol, from neutral atoms, whose mismatch in charge can set off a BRMIX warning there. The form and spin that it starts from were the lowest at this charge in HSE06, in a search of many sites, shapes and spins in our DFT code, on an earlier build, in which this charge is stable for some Fermi levels. That leaves out states whose carrier spreads into the host's bands. Such a search misses a lower form in about 4% of cases. r²SCAN relaxed that start, and moved the light atom (C#1) by ±0.02 Å along three axes. The other force constants began as the perfect supercell's in r²SCAN, with guessed springs for new bonds. Those that a local mode needs were then calculated, by further moves along it, until at least 95% of it lay along calculated moves. That analysis is by our own code. To compare methods, the screened hybrid HSE06 and the GGAs PBEsol and RPBE were each set to relax the defect in that cell, and to move it there along the highest of those modes, up to three (only the highest of a degenerate set), allowing for a small change in their shape. All keep that one lattice. Each method's own would change its values. There is no dispersion term, spin–orbit coupling, temperature or zero-point expansion of the lattice.", "lab_check": "For modes of heavier atoms, r²SCAN passed a check against 45 measured lines in semiconductors, with none in an oxide. It found no mode for one. Its harmonic values of the rest were 2.0% off on average and 9% at worst, and its changes between defects in one host were 8% off, with the right sign in 269 of the 270 that were over 3%. HSE06 was about 2% off, and PBEsol and RPBE 3 to 4% too low. Over both H and heavier atoms, 45 isotope shifts were 4.6% off. Most of the measured lines were read in abstracts, reviews and tables, and no mode in a gap of the host's bands was among them.", "known_error": "In 95 defects in oxides, nitrides and other crystals with wide gaps, a cell of about twice this size changed local modes by 0.5% on average and 2.6% at most, but for one that relaxed otherwise. A 2×2×2 k-mesh changed those of about 120 defects by 0.2% on average and 3% at most. Harder PAW files at 950 eV changed 115 defects' modes by 0.5% on average and 7% at most. Moving every atom changed three defects' by at most 0.2%. A mode near a band's edge can count as local in one cell and not in another, and one can be missed if it's weakly localised, above all in a gap, or if it lies mostly on a displaced neighbour. Under 1,000 cm⁻¹ HSE06's values, which come from its forces, are now and then rough. ", "definitions": "A local mode here lies outside the perfect crystal's phonon bands (over 1% above their top, or in a gap and 2.5% clear of them), and has at least 30% of its kinetic energy on the light atoms and their neighbours. The defect's other atoms may have modes of their own, which are given apart, and only where they were calculated and lie over 2% above the bands. The point group is that of the atoms within about 3 Å of the defect, to 0.05 Å. Modes that it makes degenerate are given as one, at their mean, since the cell's shape and its k-points can split them, and can lower the point group too. Wavenumbers are harmonic unless they're called anharmonic, and are for each element's commonest isotope. Whether a mode shows in infrared absorption or Raman scattering isn't calculated. A light atom's force constants and own wavenumbers are with every other atom held, along its three principal axes, and aren't lines of a spectrum. Its quartiles are those of the wavenumbers among which its kinetic energy along that axis is shared once all atoms move. Inside the host's bands these are rough, since they rest mostly on the perfect crystal's force constants, and are no sharp lines. A small v is a vacancy.", "notes": ["In the search this charge was not stable in r²SCAN, so it may not occur in equilibrium.", "In the run with a net spin of 0 μB the energy stopped changing before the density was self-consistent, so that energy is rough."], "structure_in_r²SCAN": {"shape": "One C lies 0.84 Å from a 6-fold site of Al, with 3 O at 1.28 to 1.31 Å. One Zn lies on a 6-fold site of Al, with 6 O at 1.90 to 2.35 Å. Those two atoms are 3.13 Å apart.", "point_group": "C1", "atoms_Å": {"C#1": "0.000 0.000 0.000", "O#2": "-0.650 1.104 0.037", "O#3": "1.302 0.005 0.010", "O#4": "-0.652 -1.131 -0.013", "Zn#5": "0.058 2.755 -1.481", "O#6": "0.775 1.218 -2.336", "O#7": "-3.097 0.118 -4.307", "O#8": "0.803 -1.274 -2.337", "O#9": "-1.589 -0.041 -2.387"}, "largest_force_left_eV/Å": 0.007}, "electrons_in_r²SCAN": {"net_spin_μB": 2, "moments_in_the_atoms'_spheres_μB": {"Zn#5": 0.08, "O#6": 0.49, "O#7": 0.19, "O#8": 0.19, "O#9": 0.51}, "least_gap_within_one_spin_at_the_k_point_eV": 0.29, "energies_of_other_net_spins_above_it_unrelaxed_eV": {"0 μB, with every electron paired (opposed spins weren't tried, and may lie lower)": 0.6, "4 μB": 5.01}}, "top_of_the_host's_phonon_bands_in_r²SCAN": "877 cm⁻¹, from the force constants of a perfect cell of 190 sites. Those lack the long-range field of the longest longitudinal optical waves, which may lie higher, or in a gap. Without that field a gap among the optical bands can also close, and a mode in it then isn't listed.", "local_modes": [{"r²SCAN_wavenumber_cm⁻¹": 1439, "degeneracy": 1, "lies": "64% above the host's phonon bands", "motion": "It mainly stretches O#2–C#1.", "shares_of_its_kinetic_energy": {"C#1": 0.74, "O#2": 0.19, "O#3": 0.03, "O#4": 0.02}, "moves_for_a_longest_of_1": {"C#1": "0.55 -0.84 -0.02", "O#2": "-0.24 0.37 0.01", "O#3": "-0.15 0.06 0.00", "O#4": "0.00 0.15 0.00"}, "changes_of_bonds_with_those_moves": {"C#1–O#2": 1.44, "C#1–O#3": -0.7, "C#1–O#4": -0.59}, "direction_of_C#1's_move": "89° from the c axis", "isotopes_in_r²SCAN": [{"change": "¹³C in place of ¹²C at C#1", "wavenumber_cm⁻¹": 1397, "shift_cm⁻¹": -41.6}, {"change": "¹⁸O in place of ¹⁶O at O#2", "wavenumber_cm⁻¹": 1424, "shift_cm⁻¹": -14.5}], "by_method_cm⁻¹": {"r²SCAN": 1439, "HSE06": 1480, "PBEsol": 1432, "RPBE": 1420, "r²SCAN with harder PAW files at 950 eV": 1441}, "methods'_range_as_%_of_their_mean": 4.2}, {"r²SCAN_wavenumber_cm⁻¹": 1369, "degeneracy": 1, "lies": "56% above the host's phonon bands", "shares_of_its_kinetic_energy": {"C#1": 0.75, "O#3": 0.11, "O#4": 0.1}, "moves_for_a_longest_of_1": {"C#1": "0.84 0.54 0.02", "O#2": "-0.06 -0.07 0.00", "O#3": "-0.33 -0.06 -0.01", "O#4": "-0.18 -0.27 -0.01"}, "changes_of_bonds_with_those_moves": {"C#1–O#3": -1.17, "C#1–O#4": 1.21}, "direction_of_C#1's_move": "89° from the c axis", "isotopes_in_r²SCAN": [{"change": "¹³C in place of ¹²C at C#1", "wavenumber_cm⁻¹": 1329, "shift_cm⁻¹": -40.0}], "by_method_cm⁻¹": {"r²SCAN": 1369, "HSE06": 1422, "PBEsol": 1354, "RPBE": 1340, "r²SCAN with harder PAW files at 950 eV": 1371}, "methods'_range_as_%_of_their_mean": 5.9}, {"r²SCAN_wavenumber_cm⁻¹": 1051, "degeneracy": 1, "lies": "20% above the host's phonon bands", "motion": "It's mostly a motion of other atoms, with under a tenth of its kinetic energy on C#1.", "shares_of_its_kinetic_energy": {"O#4": 0.34, "O#3": 0.32, "O#2": 0.32}, "moves_for_a_longest_of_1": {"C#1": "-0.07 0.15 -0.04", "O#2": "-0.51 0.81 0.06", "O#3": "0.97 -0.03 0.02", "O#4": "-0.43 -0.90 0.02"}, "changes_of_bonds_with_those_moves": {"C#1–O#2": 0.8, "C#1–O#3": 1.04, "C#1–O#4": 1.09}, "by_method_cm⁻¹": {"r²SCAN": 1051, "HSE06": 1083, "PBEsol": 1038, "RPBE": 1033, "r²SCAN with harder PAW files at 950 eV": 1054}, "methods'_range_as_%_of_their_mean": 4.8}], "light_atoms_in_r²SCAN": [{"atom": "C#1", "neighbours_Å": {"O#2": 1.282, "O#3": 1.302, "O#4": 1.306}, "principal_axes": [{"axis": "0.57 -0.82 -0.02", "force_constant_eV/Å²": 70.1, "own_wavenumber_cm⁻¹": 1260, "quartiles_cm⁻¹": [860, 1440, 1440]}, {"axis": "-0.82 -0.57 -0.02", "force_constant_eV/Å²": 64.1, "own_wavenumber_cm⁻¹": 1205, "quartiles_cm⁻¹": [860, 1370, 1370]}, {"axis": "-0.01 -0.03 1.00", "force_constant_eV/Å²": 23.7, "own_wavenumber_cm⁻¹": 732, "quartiles_cm⁻¹": [620, 820, 820]}]}], "bonds_by_method_Å": {"mean from C#1 to O#2, O#3 and O#4": {"r²SCAN": 1.296, "HSE06": 1.29, "PBEsol": 1.3, "RPBE": 1.304, "r²SCAN with harder PAW files at 950 eV": 1.295}}, "host_crystal": {"primitive_cell_Å": ["-4.7596 0.0000 0.0000", "2.3798 -4.1219 0.0000", "-2.3798 1.3740 4.3321"], "supercell_matrices": {"80 sites": [[-2, -2, 0], [-2, 0, 0], [0, 0, -2]]}}, "run_times": ["r²SCAN relaxation, force constants and local modes, in VASP, in the small cell (80 atoms): 3,322 s on 16 vCPUs (AMD EPYC).", "HSE06 relaxation and displacements, in VASP, in the small cell (80 atoms): 3,108 s on 32 vCPUs (AMD EPYC).", "PBEsol relaxation and displacements, in VASP, in the small cell (80 atoms): 1,028 s on 16 vCPUs (AMD EPYC).", "RPBE relaxation and displacements, in VASP, in the small cell (80 atoms): 1,084 s on 16 vCPUs (AMD EPYC).", "r²SCAN relaxation and displacements, in VASP, in the small cell, with harder PAW files at 950 eV (80 atoms): 4,252 s on 16 vCPUs (Intel Xeon).", "r²SCAN single point at another spin, in VASP, in the small cell, 2 runs (80 atoms): 114 to 150 s each on 16 vCPUs (AMD EPYC, Intel Xeon)."]}